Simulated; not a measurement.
{"formula": "AuIn5Te8", "space_group": "C2", "property": "Bader charges", "method": {"name": "r²SCAN+rVV10, with Bader's analysis of the density", "program": "our DFT code", "known_error": "In our tests on over 100 crystals, our DFT code's and VASP's mean charges of an element differed by 0.01 e in the median, and by about 0.3 e at most, in perchlorates, where our DFT code's match a calculation with all the electrons."}, "notes": ["Sites are numbered by element in the order of the structure's list, and are given only where an element's atoms differ by 0.05 e or more.", "A Bader charge is not an oxidation state: in a salt it's usually smaller, and in an alloy it also counts how the atoms share the space.", "Our own script averages the atoms' charges, and gives any maximum of the density on a bond between two like atoms of a non-metal or metalloid to those atoms.", "The values leave out spin–orbit coupling.", "The remaining notes are on the crystal's structure and ground state.", "The ground state's two gaps alone don't show whether spin–orbit coupling has inverted the bands.", "Without spin–orbit coupling, a narrow gap in r²SCAN+rVV10 of a compound of Sb, Te, Hg or Tl can be too wide as well as too narrow.", "With spin–orbit coupling a gap in r²SCAN+rVV10 is usually too narrow, unless the bands are inverted, so it needn't be nearer the real one than the gap without."], "structure": {"cell": {"a": 8.832, "b": 12.441, "c": 8.834, "beta": 90.15}, "sites": [["Au", "2a", 0, 0, 0], ["In", "2a", 0, 0.485, 0], ["In", "2b", 0, 0.0086, 0.5], ["In", "2b", 0, 0.4952, 0.5], ["In", "4c", 0.2367, 0.2466, 0.2431], ["Te", "4c", 0.0194, 0.6331, 0.2474], ["Te", "4c", 0.034, 0.1334, 0.7575], ["Te", "4c", 0.2396, 0.8619, 0.0261], ["Te", "4c", 0.2453, 0.8603, 0.4751]], "relaxed_in": "r²SCAN+rVV10", "starting_structure": "a guess, made by putting other elements into another crystal's structure, and relaxing or resizing it with learned potentials"}, "values": {"mean_charges_e": {"Au": -0.27, "In": 0.79, "Te": -0.46}, "charges_of_unlike_sites_e": {"Te1": -0.54, "Te2": -0.37, "Te3": -0.38, "Te4": -0.54}, "mean_basin_volumes_Å3": {"Au": 29.4, "In": 24.7, "Te": 41.6}}, "ground_state": {"method": "r²SCAN+rVV10", "program": "our DFT code", "energy_above_hull_meV_per_atom": 0, "magnetic_order": "none"}, "run_times": {"this_property": ["Our DFT code, r²SCAN+rVV10 single point with Bader charges (14 atoms, 72 k-points): 27 s on 16 vCPUs (AMD EPYC)."]}}